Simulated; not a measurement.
{"material": "I-42d CuGaTe₂(103) on I-42d AgAlSe₂(103)", "family": "junctions of semiconductors and insulators", "design": {"substrate": "AgAlSe2", "film": "CuGaTe2", "fit": 1}, "method": "One abrupt interface between two stoichiometric slabs in vacuum, at 0 K, with the film strained to the substrate. Indices are on the axes of each space group's standard setting. Each crystal was relaxed beforehand in r²SCAN+rVV10 in VASP. The learned potential PET-MAD ranked its faces and endings, and with D3 chose the arrangement, and but for magnetic metals and some other magnets set the film's thinning and inner displacements and each slab's far face, which DFT holds as they are. r²SCAN+rVV10 in our DFT code (PAW, 480 eV, dipole correction) relaxed up to 6 Å on each side of the interface, and the same atoms of each slab alone, for up to three pairs of endings. The values are those of the pair with the highest work of separation less the cost of its two cuts, which is the potential's less what the bare slabs gain in DFT. Band edges are those of the unstrained bulk crystals in HSE06, plus any spin–orbit shift from r²SCAN in VASP, lined up by the atoms' potentials in each slab's middle, and followed to the interface along any field there.", "check_against_measurements": {"summary": "The valence offsets were compared with published measurements on 103 pairs, whatever face was measured, and the conduction offsets on 40, many of them derived from measured gaps. They were 0.91 and 0.93 eV off (root mean square). Half of the valence offsets were within 0.38 eV, but 19 missed by over 1 eV, and the worst by 3.9 eV. Sorted afterwards, those with a face that is said to be made neutral by a partly filled plane, or with a warning of a field, did no better than predicting no change, and those with a gap of over 6 eV were about 1.2 eV off. The work and the dipole are unchecked. About a fifth of the library was added after this comparison: most of its magnets, ordered alloys and semimetals, every crystal of over 24 atoms, and those with Pr, Nd or a noble gas.", "properties": {"valence offset": {"bar": "missed, with a mean error in a change of 0.92 eV, against a bar of 0.35 and 1.76 for predicting no change", "least_change_taken_as_resolved": "0.95 eV"}, "conduction offset": {"bar": "missed, with a mean error in a change of 0.70 eV, against a bar of 0.35 and 1.42 for predicting no change", "least_change_taken_as_resolved": "0.95 eV"}}}, "known_limit": "Our DFT code often warns that a k-mesh, which is shifted off Γ, lacks the crystal's symmetry. For 107 bulk crystals with that warning, the HSE06 gaps were within 0.1 eV of VASP's. Its effect on the slabs is untested.", "warnings": ["Nothing tests how far the two crystals would react in time, or whether this interface could be grown. Other faces, endings or oxygen contents can give very different values."], "caution": "Some of these results are doubtful; see the notes after them.", "substrate": {"formula": "AgAlSe2", "space_group": "I-42d", "lattice_lengths_A": [5.976, 5.976, 10.875], "face": "(103)", "cells_in_the_ending": 1, "outer_planes_before_relaxing": "Se, Al at 0.5 Å, Se at 0.9 Å, Al at 1.3 Å", "on_the_relaxed_bare_face": "each element's outermost atom lies at a depth of 0.0 Å for Se, 1.4 Å for Al and 2.2 Å for Ag", "hse06_gap_eV": 2.31, "r2scan_rvv10_gap_without_spin_orbit_coupling_eV": 1.78, "spin_orbit_coupling_included": true, "bare_ionisation_energy_eV": 6.94, "bare_electron_affinity_eV": 4.63}, "film": {"formula": "CuGaTe2", "space_group": "I-42d", "lattice_lengths_A": [6.003, 6.003, 11.971], "face": "(103)", "cells_in_the_ending": 1, "outer_planes_before_relaxing": "Cu, Te at 0.4 Å, Cu at 0.8 Å, Te at 1.3 Å", "on_the_relaxed_bare_face": "each element's outermost atom lies at a depth of 0.0 Å for Te, 0.9 Å for Cu and 2.1 Å for Ga", "note": "The lattice lengths are the unstrained crystal's, and the bare levels the strained film's.", "hse06_gap_eV": 1.2, "r2scan_rvv10_gap_without_spin_orbit_coupling_eV": 0.78, "spin_orbit_coupling_included": true, "bare_ionisation_energy_eV": 5.08, "bare_electron_affinity_eV": 3.88}, "fit": "1 cell of CuGaTe₂(103) on 1 of AgAlSe₂(103), with [010] along [010], in 62.7 Å² and 104 atoms; the film is strained by −0.4% and −3.0% in the plane and +1.2% along its normal", "values": {"valence_offset_eV": 1.22, "conduction_offset_eV": 0.1, "work_of_separation_J_per_m2": 1.37, "shortest_distance_across_A": 2.43, "interface_dipole_eV": -0.64, "alignment": "between types I and II, as the two conduction edges are nearly level"}, "standard_errors": {}, "definitions": {"valence_offset_eV": "The film's valence edge less the substrate's.", "conduction_offset_eV": "The film's conduction edge less the substrate's.", "work_of_separation_J_per_m2": "The energy to part the interface into two relaxed slabs, with the film still strained.", "shortest_distance_across_A": "The shortest distance between an atom of the substrate and one of the film.", "interface_dipole_eV": "How far joining raises the film's levels against the substrate's, from where a common vacuum level puts them."}, "search": ["the learned potential PET-MAD, with D3's dispersion, relaxed 128 placings of 4 pairs of endings, and has a work of separation of 1.40 J/m² for this one", "AgAlSe₂ ends, before relaxing and in one cell of its face, in Se, Al at 0.5 Å, Se at 0.9 Å, Al at 1.3 Å", "CuGaTe₂ ends, before relaxing and in one cell of its face, in Cu, Te at 0.4 Å, Cu at 0.8 Å, Te at 1.3 Å"], "other_endings": ["in the same DFT with AgAlSe₂ ending in Ag, Se at 0.4 Å, AgSe at 0.9 Å, Al at 1.5 Å and CuGaTe₂ ending in Te, Ga at 0.4 Å, Te at 0.8 Å, Ga at 1.2 Å, which ranks 0.18 J/m² behind: valence offset +1.19 eV, conduction offset +0.08 eV, dipole −0.05 eV and work of separation 1.20 J/m², with a bare ionisation energy of 6.51 eV for AgAlSe₂, a bare ionisation energy of 5.27 eV for CuGaTe₂ and Ga–Se nearest across (its joined cell's furthest atom, of Te, moved 0.12 Å)", "in the same DFT with CuGaTe₂ ending in Te, Ga at 0.4 Å, Te at 0.8 Å, Ga at 1.2 Å, which ranks 0.19 J/m² behind: valence offset +1.14 eV, conduction offset +0.03 eV, dipole −0.53 eV and work of separation 1.18 J/m², with a bare ionisation energy of 5.27 eV for CuGaTe₂ and Ga–Se nearest across (its joined cell's furthest atom, of Se, moved 0.22 Å)"], "bonding": "shortest distance across 2.43 Å (Cu–Se, the film's atom first); contacts within 1.17 times their covalent radii and 0.7 Å of both atoms' shortest: Cu–Se 4.8 per nm² at 2.43–2.45 Å, Ga–Se 1.6 per nm² at 2.45 Å, Te–Al 3.2 per nm² at 2.62–2.63 Å", "structure": {"cell_A": [[5.976, 0.0, 0.0], [-2.988, 10.484, 0.0], [0.0, 0.0, 56.0]], "symbols": "Ag Se Ag Se Al Se Al Se Ag Se Ag Se Al Se Al Se Ag Se Ag Se Al Se Al Se Ag Se Ag Se Al Se Al Se Ag Se Ag Se Al Se Al Se Ag Se Ag Se Al Se Al Se Te Ga Te Ga Te Cu Te Cu Te Ga Te Ga Te Cu Te Cu Te Ga Te Ga Te Cu Te Cu Te Ga Te Ga Te Cu Te Cu Te Ga Te Ga Te Cu Te Cu Te Ga Te Ga Te Cu Te Cu Te Ga Te Ga Te Cu Te Cu", "substrate_atoms": 48, "positions_from_the_learned_potential_A": [[2.79, 9.4, 7.93], [0.95, 7.96, 7.15], [2.4, 6.09, 8.25], [1.47, 3.71, 7.6], [2.51, 2.25, 8.96], [1.77, 0.01, 9.02], [0.07, 8.4, 9.25], [-1.46, 6.59, 9.81], [0.3, 4.45, 9.82], [4.3, 2.59, 10.47], [-0.08, 0.48, 10.88], [1.47, 8.78, 11.18], [3.03, 7.01, 11.63], [1.68, 5.05, 12.03], [2.99, 3.09, 12.42], [1.49, 1.29, 12.92], [-0.0, 9.61, 13.2], [-1.71, 7.62, 13.58], [0.0, 5.64, 13.97], [4.48, 3.47, 14.25], [-0.0, 1.68, 14.75], [1.71, 10.18, 15.13], [2.99, 8.2, 15.52], [1.49, 6.4, 16.02], [2.99, 4.23, 16.3], [1.28, 2.25, 16.68], [2.99, 0.27, 17.07], [-1.49, 8.58, 17.34], [-0.0, 6.78, 17.84], [-1.28, 4.8, 18.23], [0.0, 2.82, 18.62], [4.48, 1.02, 19.12], [2.99, 9.34, 19.39], [1.27, 7.37, 19.79], [2.94, 5.35, 20.1], [1.48, 3.2, 20.46], [2.99, 1.41, 20.93], [-1.29, 9.92, 21.35], [-0.02, 7.94, 21.71], [-1.53, 6.14, 22.14], [-0.0, 4.02, 22.49], [4.3, 2.0, 22.86], [2.97, 10.48, 23.29], [1.46, 8.32, 23.58], [2.99, 6.5, 24.0], [1.7, 4.51, 24.46], [3.0, 2.51, 24.79], [1.67, 0.56, 25.26], [4.55, 2.72, 48.85], [-0.32, 4.59, 47.7], [-1.4, 6.93, 48.04], [-0.23, 8.8, 46.75], [1.55, 0.53, 47.09], [3.28, 2.44, 46.66], [1.75, 4.47, 46.1], [3.31, 6.5, 45.82], [1.76, 8.44, 45.16], [0.2, 0.17, 44.88], [4.54, 2.13, 44.43], [0.21, 4.12, 44.0], [-1.33, 6.21, 43.63], [0.2, 8.19, 43.16], [-1.28, 10.2, 42.74], [3.2, 1.72, 42.32], [1.65, 3.67, 41.87], [3.17, 5.75, 41.48], [1.57, 7.77, 41.06], [3.17, 9.79, 40.64], [4.63, 1.39, 40.25], [0.2, 3.34, 39.8], [-1.28, 5.35, 39.37], [0.21, 7.35, 38.96], [-1.34, 9.31, 38.5], [3.17, 0.9, 38.11], [1.57, 2.92, 37.7], [3.17, 4.94, 37.27], [1.65, 7.02, 36.88], [3.19, 8.98, 36.43], [4.7, 0.5, 36.01], [0.21, 2.51, 35.59], [4.63, 4.46, 35.14], [0.18, 6.54, 34.75], [-1.42, 8.56, 34.33], [3.17, 0.09, 33.91], [1.65, 2.18, 33.52], [3.19, 4.13, 33.07], [1.71, 6.14, 32.64], [3.2, 8.14, 32.23], [1.65, 10.1, 31.77], [0.18, 1.69, 31.38], [4.56, 3.72, 30.97], [0.17, 5.75, 30.54], [-1.33, 7.85, 30.17], [0.22, 9.8, 29.68], [1.73, 1.34, 29.29], [3.21, 3.35, 28.85], [1.63, 5.29, 28.41], [3.15, 7.38, 28.06], [1.57, 9.41, 27.57], [0.21, 0.93, 27.18], [4.65, 3.01, 26.77], [0.2, 5.0, 26.29], [-1.33, 7.03, 25.95], [0.12, 9.1, 25.47]], "relaxed_positions_A": [[2.79, 9.4, 7.93], [0.95, 7.96, 7.15], [2.4, 6.09, 8.25], [1.47, 3.71, 7.6], [2.51, 2.25, 8.96], [1.77, 0.01, 9.02], [0.07, 8.4, 9.25], [-1.46, 6.59, 9.81], [0.3, 4.45, 9.82], [4.3, 2.59, 10.47], [-0.08, 0.48, 10.88], [1.47, 8.78, 11.18], [3.03, 7.01, 11.63], [1.68, 5.05, 12.03], [2.99, 3.09, 12.42], [1.49, 1.29, 12.92], [0.0, 9.61, 13.2], [-1.71, 7.62, 13.58], [0.0, 5.64, 13.97], [4.48, 3.47, 14.25], [0.0, 1.68, 14.75], [1.71, 10.18, 15.13], [2.99, 8.2, 15.52], [1.49, 6.4, 16.02], [2.99, 4.23, 16.3], [1.28, 2.25, 16.68], [2.99, 0.27, 17.07], [-1.49, 8.58, 17.34], [0.0, 6.78, 17.84], [-1.28, 4.8, 18.23], [0.0, 2.82, 18.62], [4.48, 1.02, 19.12], [2.99, 9.34, 19.39], [1.27, 7.38, 19.79], [2.93, 5.36, 20.1], [1.48, 3.2, 20.46], [2.99, 1.41, 20.94], [-1.29, 9.92, 21.34], [-0.02, 7.94, 21.73], [-1.54, 6.14, 22.13], [-0.0, 4.04, 22.5], [4.3, 2.01, 22.86], [2.97, 10.49, 23.3], [1.46, 8.33, 23.59], [2.98, 6.49, 24.01], [1.68, 4.51, 24.47], [2.99, 2.51, 24.8], [1.67, 0.55, 25.26], [4.55, 2.72, 48.86], [-0.32, 4.59, 47.7], [-1.41, 6.93, 48.05], [-0.23, 8.8, 46.75], [1.55, 0.54, 47.1], [3.28, 2.45, 46.66], [1.74, 4.47, 46.1], [3.31, 6.51, 45.82], [1.76, 8.45, 45.16], [0.2, 0.17, 44.88], [4.53, 2.14, 44.43], [0.2, 4.13, 44.0], [-1.34, 6.21, 43.64], [0.2, 8.2, 43.17], [-1.28, 10.2, 42.74], [3.2, 1.72, 42.32], [1.64, 3.67, 41.87], [3.17, 5.75, 41.48], [1.57, 7.78, 41.06], [3.16, 9.79, 40.64], [4.63, 1.39, 40.25], [0.2, 3.35, 39.8], [-1.28, 5.36, 39.38], [0.21, 7.36, 38.96], [-1.35, 9.31, 38.51], [3.17, 0.91, 38.12], [1.57, 2.93, 37.7], [3.16, 4.95, 37.28], [1.64, 7.03, 36.89], [3.19, 8.99, 36.44], [4.69, 0.51, 36.01], [0.21, 2.51, 35.59], [4.63, 4.46, 35.14], [0.18, 6.54, 34.75], [-1.42, 8.56, 34.34], [3.16, 0.1, 33.91], [1.64, 2.18, 33.52], [3.19, 4.14, 33.07], [1.71, 6.14, 32.65], [3.2, 8.15, 32.23], [1.64, 10.1, 31.78], [0.18, 1.7, 31.39], [4.56, 3.73, 30.98], [0.17, 5.75, 30.55], [-1.33, 7.85, 30.18], [0.22, 9.8, 29.69], [1.73, 1.34, 29.3], [3.21, 3.35, 28.86], [1.63, 5.29, 28.42], [3.15, 7.38, 28.07], [1.58, 9.41, 27.58], [0.22, 0.93, 27.2], [4.65, 3.01, 26.78], [0.19, 5.01, 26.32], [-1.33, 7.03, 25.96], [0.12, 9.09, 25.5]], "largest_force_eV_per_A": 0.013}, "notes_on_the_results": {"warnings": ["Alone, the slab of CuGaTe₂ has rearranged, moving an atom of Cu by 1.4 Å. Its bare levels are that slab's, and the work is measured against it."]}, "run_times": ["structure search with the learned potential PET-MAD and D3 (104 atoms): 347 s on 16 vCPUs (AMD EPYC).", "r²SCAN+rVV10 potentials and edges of a bulk crystal in our DFT code, 2 runs (8 atoms): 6 to 8 s each on 16 vCPUs (AMD EPYC).", "HSE06 band edges of a bulk crystal in our DFT code, 2 runs (8 atoms): 9 to 24 s each on 16 vCPUs (AMD EPYC, Intel Xeon).", "r²SCAN+rVV10 relaxation of a slab in our DFT code, 7 runs (48 to 104 atoms): 72 to 348 s each on 16 vCPUs (Intel Xeon).", "r²SCAN+rVV10 single point of a slab in our DFT code, 7 runs (48 to 104 atoms): 33 to 221 s each on 16 vCPUs (Intel Xeon)."]}